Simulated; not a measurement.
{"subject": "a clean grain boundary", "material": "Si (diamond)", "boundary": "Σ99 (557)[1-10] symmetric tilt boundary", "method": "Plane-wave PAW DFT in our DFT code, at 0 K, without vibrations or spin–orbit coupling. The cell is a periodic bicrystal of 232 atoms, with two equivalent boundaries about 16 Å apart. r²SCAN relaxed its atoms (to 0.01 eV/Å, from a shaken start in place of the program's test for saddles) and its third vector, with the other two held at r²SCAN's bulk lattice. The boundary's energy is the bicrystal's excess over the perfect crystal, on the same k-points in the plane. The work of separation is the energy to part one boundary into two faces in the same repeat, so it has no plastic work and no larger reconstruction. The faces are as the cut leaves them, and may keep part of the boundary. r²SCAN relaxed the faces on a coarser mesh, and their energy is on the bicrystal's. The values in HSE06 and PBEsol are single points on r²SCAN's structures, scaled evenly to each method's own bulk volume. The bicrystal's mesh has 3 k-points, a Gaussian smearing of 0.01 eV is extrapolated to none, and the smooth cutoff's middle is 450 eV in r²SCAN, 300 eV in HSE06 and 450 eV in PBEsol. The search for lower electronic states was on for these energies.", "search": "Potentials only proposed the structures. 5,267 trials, many with annealing, varied the grains' slide and the boundary's number of atoms, in repeats of up to 2 coincidence cells. Most ran on Tersoff's and Kumagai's potentials for silicon, scaled to this lattice, and the learned potential PET-MAD ranked the best. The first two searches, which were independent, did not end on the same energy. r²SCAN relaxed 2 candidates, and this is the lowest that ended soundly, or the simplest within 0.003 J/m² plus 0.7% of it. The cut is the weakest that the potential found among 126 flat and wavy ones, with the two weakest compared in r²SCAN.", "lab_check": "Our energies of semiconductors' boundaries have no lab check, as we found no usable measurement in Si or Ge.", "our_tests": "These are of samples from all our crystals. Of 62 boundaries searched again, about three times as long and from other seeds, 4 fell by 3 to 5% in energy and no other by over 1%. In 30, grains 1.7 times as thick changed the energy by 1.3% on average (at most 6.5%), and the excess volume by 0.03 Å (10% of its mean). Relaxing 13 again, with no symmetry and the program's own tolerances and test for saddles, left 12 within 0.5%, while one grain of the other transformed. On six, VASP's r²SCAN was within 3% of our DFT code's in the work of separation, and in the energy within 4%, or 0.003 J/m² for a twin of 0.02.", "doubts": ["Its work of separation is an upper bound, as a larger repeat or a further search may find a weaker cut.", "Some of these results are doubtful; see the notes after them."], "geometry": {"relation": "The upper grain is the lower one turned by 180° about the boundary's normal.", "disorientation_deg": 62.6, "lower_grain's_directions": {"x": "[1-10]", "y": "[7 7 -10]"}, "r²SCAN_lattice_constants_A": [5.444, 5.444, 5.444], "in_series": ["symmetric tilt about [1-10], at 90.6° (the tilt angle, which is 0° on (001))"]}, "boundary_energy_J_m2": {"r²SCAN": 0.493, "HSE06": 0.476, "PBEsol": 0.409}, "work_of_separation_J_m2": {"r²SCAN": 2.68, "HSE06": 2.73, "PBEsol": 2.6}, "agreement": "The methods agree on the sign of the boundary's energy, and span 17% of r²SCAN's value. The methods agree on the sign of the work of separation, and span 5% of r²SCAN's value.", "r²SCAN_plain_faces": {"about": "r²SCAN relaxed the perfect crystal's slab, 14 Å thick or more and in its smallest repeat, at the flat cut on this plane that the potential found weakest. Where the grains' planes differ, it's the mean of their two slabs. The work to those faces is the work of that cleaving less the boundary's energy.", "work_of_cleaving_the_perfect_crystal_J_m2": 3.06, "work_of_separation_to_those_faces_J_m2": 2.57}, "r²SCAN_form": {"about": "A bond joins atoms within 2.95 Å. An atom is disturbed if its nearest shells, of twelve or more atoms, lie, as a root mean square, over a tenth of the shortest bond from their places in either grain. A hole's radius is the distance from its middle to the nearest nucleus. Counts are for one boundary.", "excess_volume_A3_per_A2": 0.24, "repeat_in_coincidence_cells": 2, "repeat's_area_A2": 147.5, "the_boundary's_plane_is": "no mirror or glide plane", "disturbed_atoms_per_nm2": 43.4, "net_bonds_missing_per_nm2": 0.0, "bonds_cut_in_separation_per_nm2": 9.5, "shortest_distances_A": {"bicrystal": {"Si–Si": 2.29}, "bulk": {"Si–Si": 2.36}}, "roomiest_hole's_radius_A": {"bicrystal": 2.87, "bulk": 2.36}}, "r²SCAN_sites": {"about": "The 12 most disturbed of the boundary's unlike sites, and then the bulk's.", "columns": ["element", "height_over_the_boundary_A", "in_each_repeat", "bonds", "shortest_bond_A", "mean_bond_A", "voronoi_volume_A3"], "rows": [["Si", -0.74, 1, 4, 2.34, 2.37, 21.8], ["Si", -0.74, 1, 4, 2.34, 2.37, 21.8], ["Si", -0.85, 1, 4, 2.3, 2.34, 19.3], ["Si", -0.85, 1, 4, 2.3, 2.34, 19.3], ["Si", 0.54, 1, 4, 2.31, 2.34, 20.3], ["Si", 0.45, 1, 4, 2.36, 2.37, 21.1], ["Si", 1.09, 1, 4, 2.35, 2.4, 22.1], ["Si", 1.09, 1, 4, 2.35, 2.4, 22.1], ["Si", -1.25, 1, 4, 2.38, 2.38, 21.7], ["Si", -1.02, 1, 4, 2.31, 2.39, 21.1], ["Si", -2.26, 1, 4, 2.32, 2.36, 20.2], ["Si", -2.26, 1, 4, 2.32, 2.36, 20.2], ["Si", "bulk", null, 4, 2.36, 2.36, 20.2]]}, "band_edges_eV": {"about": "The bicrystal's levels are of its sampled k-points alone, which can miss their extremes by tenths of an eV, and a level within about 0.05 eV of an edge can't be told from it. The grains' edges are the perfect crystal's, aligned by the potentials at the atoms in their middles, and where the grains differ, the edge nearer to midgap is taken, and their offset alone narrows the cell's gap. A level beyond its edge, or a gap wider than the crystal's, comes from that sampling or the thin grains, and means only that no level was found in the gap there.", "r²SCAN": {"gap": 0.97, "the_perfect_crystal's_gap": 0.8, "highest_filled_level_over_the_valence_edge": -0.14, "lowest_empty_level_over_the_conduction_edge": 0.03}, "HSE06": {"gap": 1.33, "the_perfect_crystal's_gap": 1.14, "highest_filled_level_over_the_valence_edge": -0.13, "lowest_empty_level_over_the_conduction_edge": 0.06}, "PBEsol": {"gap": 0.68, "the_perfect_crystal's_gap": 0.49, "highest_filled_level_over_the_valence_edge": -0.14, "lowest_empty_level_over_the_conduction_edge": 0.04}}, "r²SCAN_other_forms": [{"repeat_in_coincidence_cells": 2, "boundary_energy_J_m2": 0.548, "excess_volume_A3_per_A2": 0.16}], "r²SCAN_structure": {"about": "The relaxed bicrystal, in Cartesian Å. One boundary lies at z = 16.11, and the other at about 0.", "cell": [[7.699, 0.0, 0.0], [-1.925, 19.152, 0.0], [0.0, 0.0, 32.218]], "atoms": ["Si 3.85 17.96 0.45", "Si 7.68 0.20 0.50", "Si 3.87 0.20 0.50", "Si 0.00 18.05 0.54", "Si 1.98 11.34 0.64", "Si 5.71 11.34 0.64", "Si 0.00 8.00 0.72", "Si 3.85 7.91 0.73", "Si 5.08 13.60 1.09", "Si 2.61 13.60 1.09", "Si 0.00 10.34 1.45", "Si 3.84 10.17 1.46", "Si 1.91 4.53 1.55", "Si 5.78 4.53 1.56", "Si 1.91 6.93 1.70", "Si 5.79 6.93 1.72", "Si 3.85 1.31 2.56", "Si -0.01 1.30 2.56", "Si 3.85 3.67 2.63", "Si 0.00 3.65 2.63", "Si 3.85 17.33 2.75", "Si 0.00 17.34 2.80", "Si 5.72 14.00 3.32", "Si 1.98 14.00 3.33", "Si 5.77 0.40 3.52", "Si 1.92 0.42 3.54", "Si 5.76 16.33 3.68", "Si 1.93 16.33 3.68", "Si 0.00 10.65 3.78", "Si 3.85 10.64 3.79", "Si 1.92 7.35 4.10", "Si 5.77 7.34 4.13", "Si 0.00 12.99 4.17", "Si 3.85 12.97 4.33", "Si 1.92 9.65 4.69", "Si 5.77 9.65 4.70", "Si 3.84 4.08 4.95", "Si 0.00 4.08 4.95", "Si 3.83 6.42 5.16", "Si 0.01 6.42 5.16", "Si 5.77 0.80 5.78", "Si 1.92 0.81 5.79", "Si 5.77 3.14 5.95", "Si 1.93 3.15 5.98", "Si 5.77 16.68 6.02", "Si 1.93 16.68 6.02", "Si 0.00 13.37 6.54", "Si 5.77 18.95 6.65", "Si 1.93 18.95 6.65", "Si 3.85 13.35 6.65", "Si 0.00 15.70 6.95", "Si 3.85 15.71 6.97", "Si 1.92 10.05 7.03", "Si 5.78 10.05 7.03", "Si 3.82 6.82 7.50", "Si 0.02 6.82 7.50", "Si 1.90 12.35 7.53", "Si 5.79 12.35 7.53", "Si 3.85 9.13 8.01", "Si 0.00 9.12 8.01", "Si 5.77 3.53 8.27", "Si 1.93 3.53 8.31", "Si 5.77 5.88 8.41", "Si 1.93 5.86 8.55", "Si 3.85 0.19 8.95", "Si 0.00 0.19 8.95", "Si -0.01 2.53 9.25", "Si 3.86 2.53 9.25", "Si 0.00 16.09 9.28", "Si 3.85 16.10 9.30", "Si 1.91 12.72 9.88", "Si 5.79 12.72 9.88", "Si 0.00 18.40 9.90", "Si 3.85 18.41 9.93", "Si 1.92 15.05 10.13", "Si 5.78 15.05 10.14", "Si 3.85 9.53 10.34", "Si 0.00 9.53 10.35", "Si 5.77 6.27 10.70", "Si 1.93 6.26 10.88", "Si 3.85 11.82 10.92", "Si 0.00 11.81 10.94", "Si 1.93 8.58 11.29", "Si 5.78 8.57 11.30", "Si -0.02 2.92 11.57", "Si 3.87 2.91 11.57", "Si -0.05 5.26 11.69", "Si 3.91 5.26 11.69", "Si 0.00 18.79 12.24", "Si 3.86 18.81 12.28", "Si 1.93 15.42 12.40", "Si 5.78 15.39 12.41", "Si 1.93 2.02 12.60", "Si 5.78 2.04 12.72", "Si 5.78 17.66 13.00", "Si 1.93 17.68 13.01", "Si 3.84 12.20 13.34", "Si 0.02 12.20 13.35", "Si 3.84 14.55 13.48", "Si 0.02 14.55 13.48", "Si 1.93 8.91 13.61", "Si 5.78 9.07 13.62", "Si 4.56 5.78 13.85", "Si 7.00 5.79 13.85", "Si 1.93 11.18 14.36", "Si 5.78 11.29 14.36", "Si -0.04 7.94 14.43", "Si 3.90 7.94 14.43", "Si 1.93 2.85 14.85", "Si 5.78 2.81 15.09", "Si 5.78 17.09 15.26", "Si 1.92 17.10 15.26", "Si 0.01 4.16 15.37", "Si 3.84 4.16 15.37", "Si 3.85 15.74 15.55", "Si 0.00 15.73 15.55", "Si 1.93 1.19 16.56", "Si -1.90 18.95 16.61", "Si 1.91 18.95 16.61", "Si 5.78 1.10 16.65", "Si 3.79 7.81 16.75", "Si 0.07 7.81 16.75", "Si 5.78 11.16 16.83", "Si 1.93 11.25 16.84", "Si 0.69 5.55 17.20", "Si 3.17 5.55 17.20", "Si 5.78 8.82 17.56", "Si 1.93 8.98 17.57", "Si 3.86 14.62 17.66", "Si -0.01 14.62 17.67", "Si 3.87 12.22 17.81", "Si -0.01 12.22 17.83", "Si 1.93 17.84 18.67", "Si 5.78 17.85 18.67", "Si 1.93 15.48 18.74", "Si 5.78 15.50 18.74", "Si 1.93 1.82 18.86", "Si 5.78 1.81 18.91", "Si 0.06 5.15 19.43", "Si 3.80 5.15 19.43", "Si 0.01 18.75 19.63", "Si 3.85 18.73 19.65", "Si 0.01 2.82 19.79", "Si 3.84 2.83 19.79", "Si 5.78 8.51 19.88", "Si 1.93 8.51 19.90", "Si 3.85 11.81 20.21", "Si 0.00 11.81 20.24", "Si 5.78 6.16 20.28", "Si 1.93 6.18 20.44", "Si 3.85 9.50 20.80", "Si 0.00 9.50 20.81", "Si 1.93 15.07 21.06", "Si 5.77 15.08 21.06", "Si 1.94 12.73 21.26", "Si 5.76 12.73 21.27", "Si 0.00 18.35 21.89", "Si 3.85 18.34 21.90", "Si 0.00 16.01 22.06", "Si 3.85 16.00 22.09", "Si 0.00 2.47 22.13", "Si 3.85 2.47 22.13", "Si 5.78 5.79 22.65", "Si 0.00 0.20 22.76", "Si 3.85 0.20 22.76", "Si 1.92 5.80 22.76", "Si 5.78 3.45 23.06", "Si 1.92 3.45 23.08", "Si 3.85 9.10 23.14", "Si 0.00 9.11 23.14", "Si 1.95 12.33 23.61", "Si 5.75 12.33 23.61", "Si 3.87 6.80 23.64", "Si -0.02 6.80 23.64", "Si 1.93 10.02 24.12", "Si 5.77 10.03 24.12", "Si 0.00 15.62 24.38", "Si 3.85 15.63 24.41", "Si 0.00 13.27 24.52", "Si 3.85 13.29 24.66", "Si 1.92 18.96 25.06", "Si 5.78 18.96 25.05", "Si 5.79 16.62 25.35", "Si 1.91 16.62 25.36", "Si 5.78 3.06 25.39", "Si 1.92 3.05 25.41", "Si 3.86 6.43 25.99", "Si -0.01 6.43 25.99", "Si 5.77 0.75 26.01", "Si 1.92 0.74 26.03", "Si 3.85 4.10 26.24", "Si 0.00 4.11 26.24", "Si 1.92 9.62 26.45", "Si 5.78 9.63 26.46", "Si 0.00 12.88 26.81", "Si 3.85 12.89 26.99", "Si 1.93 7.33 27.03", "Si 5.77 7.34 27.05", "Si 3.85 10.57 27.40", "Si 0.00 10.58 27.41", "Si 5.79 16.24 27.68", "Si 1.90 16.24 27.68", "Si 5.83 13.89 27.80", "Si 1.87 13.89 27.80", "Si 5.77 0.36 28.35", "Si 1.92 0.34 28.39", "Si 3.85 3.73 28.51", "Si 0.00 3.76 28.52", "Si 3.85 17.14 28.71", "Si -0.01 17.11 28.83", "Si 0.00 1.49 29.11", "Si 3.85 1.47 29.12", "Si 1.94 6.95 29.45", "Si 5.75 6.95 29.46", "Si 1.93 4.60 29.59", "Si 5.76 4.60 29.59", "Si 3.85 10.24 29.72", "Si 0.00 10.08 29.73", "Si 1.22 13.37 29.96", "Si -1.22 13.37 29.96", "Si 0.00 7.86 30.47", "Si 3.85 7.97 30.47", "Si 5.82 11.21 30.54", "Si 1.87 11.21 30.54", "Si 3.85 16.30 30.96", "Si 0.00 16.34 31.20", "Si -0.01 2.06 31.37", "Si 3.85 2.06 31.37", "Si 5.76 14.99 31.48", "Si 1.93 14.99 31.48", "Si 1.92 3.41 31.65", "Si 5.77 3.43 31.66"]}, "notes_on_the_results": {"doubts": ["Few or none of the search's random starts led straight to this form, so a lower one may well exist.", "The boundaries' dipoles leave a field in the grains, of about 0.1 V across one, which shifts this cell's levels.", "The grains are distorted even in their middles (an atom's neighbours lie up to 0.14 Å from their places), so the two boundaries interact. ", "Its other forms may differ from it only in their grains' thickness.", "In r²SCAN, HSE06 and PBEsol the cleaved cell is spin-polarised."]}, "run_times": ["search for the boundary's low forms, on Tersoff's potential for silicon (in LAMMPS) and the learned potential PET-MAD, 2 runs: 1,207 to 1,571 s each on 16 vCPUs (AMD EPYC).", "search for the boundary's low forms, on Kumagai's potential for silicon (in LAMMPS) and the learned potential PET-MAD, 2 runs: 1,176 to 1,511 s each on 16 vCPUs (AMD EPYC).", "r²SCAN relaxation of the bulk, in our DFT code (2 atoms): 4 s on 16 vCPUs (AMD EPYC).", "r²SCAN relaxation of one form of the boundary, with single points of it and of the perfect crystal, in our DFT code, 2 runs (232 atoms): 62 to 294 s each on 32 vCPUs (AMD EPYC, Intel Xeon).", "r²SCAN single points of the bicrystal and the perfect crystal, in our DFT code, 2 runs (232 atoms): 101 to 124 s each on 32 vCPUs (AMD EPYC).", "search for the weakest cut, on the learned potential PET-MAD (232 atoms): 191 s on 16 vCPUs (AMD EPYC).", "r²SCAN relaxation and single point of the cleaved cell, in our DFT code, 2 runs (232 atoms): 2,442 to 7,112 s each on 32 vCPUs (AMD EPYC, Intel Xeon).", "HSE06 relaxation of the bulk, in our DFT code (2 atoms): 17 s on 16 vCPUs (AMD EPYC).", "HSE06 single points of the bicrystal and the perfect crystal, in our DFT code (232 atoms): 39 s on one H100.", "HSE06 single point of the cleaved cell, in our DFT code (232 atoms): 61 s on one H100.", "PBEsol relaxation of the bulk, in our DFT code (2 atoms): 4 s on 16 vCPUs (AMD EPYC).", "PBEsol single points of the bicrystal and the perfect crystal, in our DFT code (232 atoms): 186 s on 32 vCPUs (AMD EPYC 9755).", "PBEsol single point of the cleaved cell, in our DFT code (232 atoms): 749 s on 32 vCPUs (AMD EPYC 9755).", "search for the perfect crystal's weakest flat cut, on the learned potential PET-MAD (52 atoms): 24 s on 8 vCPUs (Intel Xeon).", "r²SCAN relaxation and single point of the cleaved cell, in our DFT code (52 atoms): 323 s on 16 vCPUs (Intel Xeon 6975P-C)."]}